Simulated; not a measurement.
{"formula": "Al(HPO4)(H2PO4)·4H2O", "space_group": "P2_1", "property": "effective masses", "method": {"name": "r²SCAN+rVV10 without spin–orbit coupling or phonons, as the bare bands' conductivity masses, averaged over each edge's carriers at 300 K", "program": "The DFT code and BoltzTraP2 26.3.1", "known_error": "We have no test on bands as narrow as its holes', whose masses depend strongly on the functional, and whose real carriers often hop as small polarons, while in our tests the electrons' masses of 12 semiconductors were 8% off HSE06's."}, "notes": ["The layers lie in the bc plane.", "A carrier's mass is the harmonic mean over directions.", "The distance to the next band is the least at one k-point, among the states within 0.1 eV of the edge.", "Values are capped at 50 mₑ. A heavier mass is only rough, and the interpolation's noise can make it far too light.", "Coordinates of k are in the reciprocal axes of the conventional cell.", "The remaining notes are on the crystal's structure and ground state.", "The gap in r²SCAN+rVV10 is typically 20 to 30% too narrow, by our tests."], "structure": {"cell": {"a": 7.23, "b": 7.409, "c": 8.324, "beta": 106.36}, "sites": [["Al", "2a", 0.0008, 0.0004, 0.2481], ["H", "2a", 0.014, 0.0026, 0.7478], ["H", "2a", 0.1882, 0.7227, 0.2033], ["H", "2a", 0.1891, 0.774, 0.7025], ["H", "2a", 0.284, 0.8929, 0.1389], ["H", "2a", 0.284, 0.6038, 0.6388], ["H", "2a", 0.3588, 0.5026, 0.4187], ["H", "2a", 0.3702, 0.9968, 0.9214], ["H", "2a", 0.4396, 0.1763, 0.1418], ["H", "2a", 0.4399, 0.323, 0.6421], ["H", "2a", 0.4325, 0.4472, 0.9479], ["H", "2a", 0.44, 0.0525, 0.4527], ["P", "2a", 0.189, 0.164, 0.6143], ["P", "2a", 0.1909, 0.3407, 0.1175], ["O", "2a", 0.0508, 0.3169, 0.6143], ["O", "2a", 0.054, 0.1849, 0.1161], ["O", "2a", 0.157, 0.0052, 0.727], ["O", "2a", 0.1598, 0.4976, 0.2281], ["O", "2a", 0.1811, 0.0999, 0.4393], ["O", "2a", 0.1807, 0.4004, 0.9395], ["O", "2a", 0.2031, 0.6425, 0.7107], ["O", "2a", 0.2038, 0.8551, 0.2112], ["O", "2a", 0.4039, 0.217, 0.702], ["O", "2a", 0.4066, 0.2834, 0.2014], ["O", "2a", 0.4295, 0.5094, 0.5378], ["O", "2a", 0.4354, 0.9881, 0.0405]], "relaxed_in": "r²SCAN+rVV10", "starting_structure": "a guess, made by putting other elements into another crystal's structure, and relaxing or resizing it with learned potentials"}, "values": {"electron_mass_mₑ": 0.5, "electron_masses_by_direction_mₑ": {"at 5° from [10−1]": 0.49, "along b": 0.5, "at 3° from [101]": 0.51}, "electron_mass_within_layers_mₑ": 0.5, "electron_density_of_states_mass_mₑ": 0.5, "effective_density_of_conduction_states_at_300_K_per_cm3": 8.8e+18, "conduction_bottom_at": "Γ", "distance_to_the_next_conduction_band_eV": 2.32, "hole_mass_mₑ": 14, "hole_masses_by_direction_mₑ": {"along c": 5.7, "along b": 30, "normal to the bc plane": "over 50"}, "hole_mass_within_layers_mₑ": 9.6, "hole_density_of_states_mass_mₑ": 17, "effective_density_of_valence_states_at_300_K_per_cm3": 1.8e+21, "valence_top_at": "near k = (0, 0.4, 0)", "distance_to_the_next_valence_band_eV": 0.0}, "ground_state": {"method": "r²SCAN+rVV10", "program": "dft", "energy_above_hull_meV_per_atom": 0, "magnetic_order": "none"}, "notes_on_the_results": {"notes": ["Holes, whose edge lies at a point near k = (0, 0.4, 0): 5.69 mₑ along c, 29.5 along b and 180 normal to the bc plane, with a harmonic mean of 14.0. Within the layers the mass runs from 5.69 mₑ along c to 29.5 along b, with a harmonic mean of 9.55. Their density-of-states mass, with all bands and valleys, is 17.5 mₑ. At the edge's own wavevector, the next band lies 0.02 eV lower. Among the states within 0.1 eV of the edge, that vertical distance falls to zero."]}, "run_times": {"this_property": ["r²SCAN+rVV10 single point with band energies, 6 runs (52 atoms, 24 k-points): from 28 s (bands at 40 k-points) to 1.8 min (bands at 320 k-points) on 16 vCPUs (Intel Xeon), summing to 7.0 min.", "BoltzTraP2, band interpolation and Boltzmann transport (52 atoms, 8 bands, 417 irreducible k-points): 4 s on 4 vCPUs (Intel Xeon).", "Together these used 1.9 vCPU-hours."]}}